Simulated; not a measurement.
{"series": "Selective deposition: TiCl₄ [titanium tetrachloride] on a layer of each inhibitor on amorphous TiO₂ with 4.1 OH per nm²", "what_changes": "the inhibitor", "about": "These values are gathered from the members' own records, and the series may have further members that aren't given here. A pair of members is compared in the methods that have both. The methods disagree on it if two put it in opposite orders, each by more than any stated margin, and it's otherwise too close to tell if one is within that margin. Signs are counted likewise. A percentage is null where the mean size is within the margin. Agreement between methods doesn't show that they're right.", "quantities": [{"quantity": "the whole precursor's adsorption energy on the full layer, in eV", "methods_and_checks": ["Plane-wave PAW DFT on slabs in the DFT code. Learned potentials proposed the structures, r²SCAN+rVV10 converged them, and any other method is a single point on those. Energies have no zero-point terms. Each member has the fastest of its searched reactions, by transition-state theory at 250 °C and 10 Pa, so the sort can change along the series. A product can fall back until its by-product leaves, or until a further step uses it up, which is assumed to take a second. An H atom that splits off an arriving molecule on a metal is assumed not to return. The layer is one packing in a small periodic cell, on an ideal slab, and a missing molecule repeats in every cell. A real layer has a range of gaps, and boundaries and dirt, and can spread aside to make room. A co-reactant can also change it, as by hydrolysing a silane's remaining ligands. So these numbers don't say whether a real film grows. No barrier in a layer has been checked against a measurement. Forty cases on layers were searched again, from another seed and with twice the effort. In r²SCAN+rVV10, 76 bound states moved by 0.06 eV on average (5% of the binding), and three were lower by 0.2 to 0.9 eV. 126 reactions' tops moved by 0.15 eV (13% of their mean distance from the gas's level): 12 were lower by 0.2 to 1.3 eV, and 14 higher by 0.2 to 1.0. So the fastest rate at 250 °C moved over a hundredfold on 17 of 75 faces. Both searches share their potentials and their rules for sites, and can miss the same path. These are calculated steps on ideal slabs, and no forecast of whether or where a film grows, even where the methods agree. A rule that we built on such steps called 22 of 50 published cases of selective deposition rightly (44%), where always saying “no selectivity” gets 25."], "members": [{"member": "AcOH [acetic acid]", "r²SCAN+rVV10": -0.85, "rev-vdW-DF2": -0.68, "optB88-vdW": -0.9, "HSE06-D3(BJ)": -0.99, "ωB97M-V": -0.89}, {"member": "BuSH [butanethiol]", "r²SCAN+rVV10": -1.59, "rev-vdW-DF2": -1.31, "optB88-vdW": -1.5, "HSE06-D3(BJ)": -1.85, "ωB97M-V": -1.7}, {"member": "Hacac [acetylacetone (enol)]", "r²SCAN+rVV10": -1.18, "rev-vdW-DF2": -0.91, "optB88-vdW": -1.2, "HSE06-D3(BJ)": -1.44, "ωB97M-V": -1.25}, {"member": "SiMe₂(NMe₂)₂ [bis(dimethylamino)dimethylsilane]", "r²SCAN+rVV10": -0.58, "rev-vdW-DF2": -0.49, "optB88-vdW": -0.74, "HSE06-D3(BJ)": -0.76}, {"member": "SiMe₃(NMe₂) [(dimethylamino)trimethylsilane]", "r²SCAN+rVV10": -1.14, "rev-vdW-DF2": -0.69, "optB88-vdW": -0.99, "HSE06-D3(BJ)": -1.31, "ωB97M-V": -1.3}, {"member": "aniline", "r²SCAN+rVV10": -1.87, "rev-vdW-DF2": -1.57, "optB88-vdW": -1.92, "HSE06-D3(BJ)": -2.25}], "agreement": {"margin": 0.1, "all methods": {"on_each_member's_sign": {"agree": 6, "disagree": 0}, "on_each_pair's_order": {"agree": 13, "disagree": 0, "too_close_to_tell": 2}}, "rev-vdW-DF2 against r²SCAN+rVV10": {"on_each_member's_sign": {"agree": 6, "disagree": 0}, "on_each_pair's_order": {"agree": 13, "disagree": 0, "too_close_to_tell": 2}, "mean_difference": 0.26, "mean_absolute_difference_as_percent_of_the_mean_size": 21.6, "mean_absolute_difference_in_changes_between_members_as_percent_of_their_mean_size": 25.3}, "optB88-vdW against r²SCAN+rVV10": {"on_each_member's_sign": {"agree": 6, "disagree": 0}, "on_each_pair's_order": {"agree": 13, "disagree": 0, "too_close_to_tell": 2}, "mean_difference": -0.00667, "mean_absolute_difference_as_percent_of_the_mean_size": 7.2, "mean_absolute_difference_in_changes_between_members_as_percent_of_their_mean_size": 23.0}, "HSE06-D3(BJ) against r²SCAN+rVV10": {"on_each_member's_sign": {"agree": 6, "disagree": 0}, "on_each_pair's_order": {"agree": 14, "disagree": 0, "too_close_to_tell": 1}, "mean_difference": -0.232, "mean_absolute_difference_as_percent_of_the_mean_size": 19.3, "mean_absolute_difference_in_changes_between_members_as_percent_of_their_mean_size": 17.8}, "ωB97M-V against r²SCAN+rVV10": {"on_each_member's_sign": {"agree": 4, "disagree": 0}, "on_each_pair's_order": {"agree": 5, "disagree": 0, "too_close_to_tell": 1}, "mean_difference": -0.095, "mean_absolute_difference_as_percent_of_the_mean_size": 8.0, "mean_absolute_difference_in_changes_between_members_as_percent_of_their_mean_size": 17.7}}}, {"quantity": "the whole precursor's adsorption energy on the layer with one molecule missing, in eV", "methods_and_checks": ["Plane-wave PAW DFT on slabs in the DFT code. Learned potentials proposed the structures, r²SCAN+rVV10 converged them, and any other method is a single point on those. Energies have no zero-point terms. Each member has the fastest of its searched reactions, by transition-state theory at 250 °C and 10 Pa, so the sort can change along the series. A product can fall back until its by-product leaves, or until a further step uses it up, which is assumed to take a second. An H atom that splits off an arriving molecule on a metal is assumed not to return. The layer is one packing in a small periodic cell, on an ideal slab, and a missing molecule repeats in every cell. A real layer has a range of gaps, and boundaries and dirt, and can spread aside to make room. A co-reactant can also change it, as by hydrolysing a silane's remaining ligands. So these numbers don't say whether a real film grows. No barrier in a layer has been checked against a measurement. Forty cases on layers were searched again, from another seed and with twice the effort. In r²SCAN+rVV10, 76 bound states moved by 0.06 eV on average (5% of the binding), and three were lower by 0.2 to 0.9 eV. 126 reactions' tops moved by 0.15 eV (13% of their mean distance from the gas's level): 12 were lower by 0.2 to 1.3 eV, and 14 higher by 0.2 to 1.0. So the fastest rate at 250 °C moved over a hundredfold on 17 of 75 faces. Both searches share their potentials and their rules for sites, and can miss the same path. These are calculated steps on ideal slabs, and no forecast of whether or where a film grows, even where the methods agree. A rule that we built on such steps called 22 of 50 published cases of selective deposition rightly (44%), where always saying “no selectivity” gets 25."], "members": [{"member": "AcOH [acetic acid]", "r²SCAN+rVV10": -0.82, "rev-vdW-DF2": -0.66, "optB88-vdW": -0.83, "HSE06-D3(BJ)": -0.97, "ωB97M-V": -0.83}, {"member": "BuSH [butanethiol]", "r²SCAN+rVV10": -1.53, "rev-vdW-DF2": -1.26, "optB88-vdW": -1.44, "HSE06-D3(BJ)": -1.77}, {"member": "Hacac [acetylacetone (enol)]", "note": "The full layer's own pose binds less well without the missing molecule.", "r²SCAN+rVV10": -0.95, "rev-vdW-DF2": -0.67, "optB88-vdW": -0.97, "HSE06-D3(BJ)": -1.22, "ωB97M-V": -1.0}, {"member": "SiMe₂(NMe₂)₂ [bis(dimethylamino)dimethylsilane]", "r²SCAN+rVV10": -1.05, "rev-vdW-DF2": -0.84, "optB88-vdW": -1.08, "HSE06-D3(BJ)": -1.25}, {"member": "SiMe₃(NMe₂) [(dimethylamino)trimethylsilane]", "note": "It binds more strongly beyond a barrier to its entry.", "r²SCAN+rVV10": -1.09, "rev-vdW-DF2": -0.68, "optB88-vdW": -0.93, "HSE06-D3(BJ)": -1.22, "ωB97M-V": -1.17}, {"member": "aniline", "r²SCAN+rVV10": -1.94, "rev-vdW-DF2": -1.63, "optB88-vdW": -1.97, "HSE06-D3(BJ)": -2.31}], "agreement": {"margin": 0.1, "all methods": {"on_each_member's_sign": {"agree": 6, "disagree": 0}, "on_each_pair's_order": {"agree": 10, "disagree": 0, "too_close_to_tell": 5}}, "rev-vdW-DF2 against r²SCAN+rVV10": {"on_each_member's_sign": {"agree": 6, "disagree": 0}, "on_each_pair's_order": {"agree": 10, "disagree": 0, "too_close_to_tell": 5}, "mean_difference": 0.273, "mean_absolute_difference_as_percent_of_the_mean_size": 22.2, "mean_absolute_difference_in_changes_between_members_as_percent_of_their_mean_size": 21.1}, "optB88-vdW against r²SCAN+rVV10": {"on_each_member's_sign": {"agree": 6, "disagree": 0}, "on_each_pair's_order": {"agree": 11, "disagree": 0, "too_close_to_tell": 4}, "mean_difference": 0.0267, "mean_absolute_difference_as_percent_of_the_mean_size": 4.6, "mean_absolute_difference_in_changes_between_members_as_percent_of_their_mean_size": 17.9}, "HSE06-D3(BJ) against r²SCAN+rVV10": {"on_each_member's_sign": {"agree": 6, "disagree": 0}, "on_each_pair's_order": {"agree": 12, "disagree": 0, "too_close_to_tell": 3}, "mean_difference": -0.227, "mean_absolute_difference_as_percent_of_the_mean_size": 18.4, "mean_absolute_difference_in_changes_between_members_as_percent_of_their_mean_size": 21.7}, "ωB97M-V against r²SCAN+rVV10": {"on_each_member's_sign": {"agree": 3, "disagree": 0}, "on_each_pair's_order": {"agree": 3, "disagree": 0}, "mean_difference": -0.0467, "mean_absolute_difference_as_percent_of_the_mean_size": 4.9, "mean_absolute_difference_in_changes_between_members_as_percent_of_their_mean_size": 25.9}}}, {"quantity": "the energy of the fastest reaction's top on the layer with one molecule missing, from the reactants, in eV", "methods_and_checks": ["Plane-wave PAW DFT on slabs in the DFT code. Learned potentials proposed the structures, r²SCAN+rVV10 converged them, and any other method is a single point on those. Energies have no zero-point terms. Each member has the fastest of its searched reactions, by transition-state theory at 250 °C and 10 Pa, so the sort can change along the series. A product can fall back until its by-product leaves, or until a further step uses it up, which is assumed to take a second. An H atom that splits off an arriving molecule on a metal is assumed not to return. The layer is one packing in a small periodic cell, on an ideal slab, and a missing molecule repeats in every cell. A real layer has a range of gaps, and boundaries and dirt, and can spread aside to make room. A co-reactant can also change it, as by hydrolysing a silane's remaining ligands. So these numbers don't say whether a real film grows. No barrier in a layer has been checked against a measurement. Forty cases on layers were searched again, from another seed and with twice the effort. In r²SCAN+rVV10, 76 bound states moved by 0.06 eV on average (5% of the binding), and three were lower by 0.2 to 0.9 eV. 126 reactions' tops moved by 0.15 eV (13% of their mean distance from the gas's level): 12 were lower by 0.2 to 1.3 eV, and 14 higher by 0.2 to 1.0. So the fastest rate at 250 °C moved over a hundredfold on 17 of 75 faces. Both searches share their potentials and their rules for sites, and can miss the same path. These are calculated steps on ideal slabs, and no forecast of whether or where a film grows, even where the methods agree. A rule that we built on such steps called 22 of 50 published cases of selective deposition rightly (44%), where always saying “no selectivity” gets 25."], "members": [{"member": "AcOH [acetic acid]", "note": "O–H* + TiCl₄ → O–TiCl₃* + HCl.", "r²SCAN+rVV10": -0.44, "rev-vdW-DF2": -0.35, "optB88-vdW": -0.51, "HSE06-D3(BJ)": -0.61, "ωB97M-V": -0.37}, {"member": "BuSH [butanethiol]", "note": "O–H* + TiCl₄ → O–TiCl₃* + HCl.", "r²SCAN+rVV10": -0.62, "rev-vdW-DF2": -0.46, "optB88-vdW": -0.65, "HSE06-D3(BJ)": -0.84}, {"member": "Hacac [acetylacetone (enol)]", "note": "O–H* + TiCl₄ → O–TiCl₃* + HCl.", "r²SCAN+rVV10": -0.36, "rev-vdW-DF2": -0.2, "optB88-vdW": -0.45, "HSE06-D3(BJ)": -0.63, "ωB97M-V": -0.31}, {"member": "SiMe₂(NMe₂)₂ [bis(dimethylamino)dimethylsilane]", "note": "O–H* + TiCl₄ → O–TiCl₃* + HCl. Somewhere on its path other bonds changed too, or an inhibitor was pushed up.", "r²SCAN+rVV10": -0.47, "rev-vdW-DF2": -0.36, "optB88-vdW": -0.58, "HSE06-D3(BJ)": -0.75}, {"member": "SiMe₃(NMe₂) [(dimethylamino)trimethylsilane]", "note": "O–H* + TiCl₄ → O–TiCl₃* + HCl. Somewhere on its path other bonds changed too, or an inhibitor was pushed up.", "r²SCAN+rVV10": -0.3, "rev-vdW-DF2": -0.02, "optB88-vdW": -0.25, "HSE06-D3(BJ)": -0.4, "ωB97M-V": -0.19}, {"member": "aniline", "note": "O–H* + TiCl₄ → O–TiCl₃* + HCl. Somewhere on its path other bonds changed too, or an inhibitor was pushed up.", "r²SCAN+rVV10": -0.96, "rev-vdW-DF2": -0.79, "optB88-vdW": -1.02, "HSE06-D3(BJ)": -1.17}], "agreement": {"margin": 0.1, "all methods": {"on_each_member's_sign": {"agree": 5, "disagree": 0, "too_close_to_tell": 1}, "on_each_pair's_order": {"agree": 11, "disagree": 0, "too_close_to_tell": 4}}, "rev-vdW-DF2 against r²SCAN+rVV10": {"on_each_member's_sign": {"agree": 5, "disagree": 0, "too_close_to_tell": 1}, "on_each_pair's_order": {"agree": 11, "disagree": 0, "too_close_to_tell": 4}, "mean_difference": 0.162, "mean_absolute_difference_as_percent_of_the_mean_size": 30.8, "mean_absolute_difference_in_changes_between_members_as_percent_of_their_mean_size": 27.5}, "optB88-vdW against r²SCAN+rVV10": {"on_each_member's_sign": {"agree": 6, "disagree": 0}, "on_each_pair's_order": {"agree": 11, "disagree": 0, "too_close_to_tell": 4}, "mean_difference": -0.0517, "mean_absolute_difference_as_percent_of_the_mean_size": 13.0, "mean_absolute_difference_in_changes_between_members_as_percent_of_their_mean_size": 24.1}, "HSE06-D3(BJ) against r²SCAN+rVV10": {"on_each_member's_sign": {"agree": 6, "disagree": 0}, "on_each_pair's_order": {"agree": 11, "disagree": 0, "too_close_to_tell": 4}, "mean_difference": -0.208, "mean_absolute_difference_as_percent_of_the_mean_size": 39.7, "mean_absolute_difference_in_changes_between_members_as_percent_of_their_mean_size": 29.4}, "ωB97M-V against r²SCAN+rVV10": {"on_each_member's_sign": {"agree": 3, "disagree": 0}, "on_each_pair's_order": {"agree": 1, "disagree": 0, "too_close_to_tell": 2}, "mean_difference": 0.0767, "mean_absolute_difference_as_percent_of_the_mean_size": 20.9, "mean_absolute_difference_in_changes_between_members_as_percent_of_their_mean_size": null}}}, {"quantity": "the energy of the fastest reaction's top on the full layer, from the reactants, in eV", "methods_and_checks": ["Plane-wave PAW DFT on slabs in the DFT code. Learned potentials proposed the structures, r²SCAN+rVV10 converged them, and any other method is a single point on those. Energies have no zero-point terms. Each member has the fastest of its searched reactions, by transition-state theory at 250 °C and 10 Pa, so the sort can change along the series. A product can fall back until its by-product leaves, or until a further step uses it up, which is assumed to take a second. An H atom that splits off an arriving molecule on a metal is assumed not to return. The layer is one packing in a small periodic cell, on an ideal slab, and a missing molecule repeats in every cell. A real layer has a range of gaps, and boundaries and dirt, and can spread aside to make room. A co-reactant can also change it, as by hydrolysing a silane's remaining ligands. So these numbers don't say whether a real film grows. No barrier in a layer has been checked against a measurement. Forty cases on layers were searched again, from another seed and with twice the effort. In r²SCAN+rVV10, 76 bound states moved by 0.06 eV on average (5% of the binding), and three were lower by 0.2 to 0.9 eV. 126 reactions' tops moved by 0.15 eV (13% of their mean distance from the gas's level): 12 were lower by 0.2 to 1.3 eV, and 14 higher by 0.2 to 1.0. So the fastest rate at 250 °C moved over a hundredfold on 17 of 75 faces. Both searches share their potentials and their rules for sites, and can miss the same path. These are calculated steps on ideal slabs, and no forecast of whether or where a film grows, even where the methods agree. A rule that we built on such steps called 22 of 50 published cases of selective deposition rightly (44%), where always saying “no selectivity” gets 25."], "members": [{"member": "BuSH [butanethiol]", "note": "O–H* + TiCl₄ → O–TiCl₃* + HCl.", "r²SCAN+rVV10": -0.66, "rev-vdW-DF2": -0.5, "optB88-vdW": -0.68, "HSE06-D3(BJ)": -0.9, "ωB97M-V": -0.66}, {"member": "Hacac [acetylacetone (enol)]", "note": "O–H* + TiCl₄ → O–TiCl₃* + HCl. Its top is a constrained structure, and no saddle. Somewhere on its path other bonds changed too, or an inhibitor was pushed up. Its products apart lie higher still.", "r²SCAN+rVV10": -0.74, "rev-vdW-DF2": -0.54, "optB88-vdW": -0.81, "HSE06-D3(BJ)": -0.94, "ωB97M-V": -0.7}, {"member": "SiMe₂(NMe₂)₂ [bis(dimethylamino)dimethylsilane]", "note": "O–H* + TiCl₄ → O–TiCl₃* + HCl. Its top is a constrained structure, and no saddle. Somewhere on its path other bonds changed too, or an inhibitor was pushed up. Its products apart lie higher still.", "r²SCAN+rVV10": -0.21, "rev-vdW-DF2": -0.15, "optB88-vdW": -0.37, "HSE06-D3(BJ)": -0.4}, {"member": "SiMe₃(NMe₂) [(dimethylamino)trimethylsilane]", "note": "O–[C₃H₉Si]* + TiCl₄ → O–TiCl₃* + [C₃H₉Si]Cl, where the inhibitor's group is in square brackets.", "r²SCAN+rVV10": 0.32, "rev-vdW-DF2": 0.57, "optB88-vdW": 0.33, "HSE06-D3(BJ)": 0.1, "ωB97M-V": 0.22}, {"member": "aniline", "note": "O–H* + TiCl₄ → O–TiCl₃* + HCl.", "r²SCAN+rVV10": -1.04, "rev-vdW-DF2": -0.84, "optB88-vdW": -1.2, "HSE06-D3(BJ)": -1.41}], "agreement": {"margin": 0.1, "all methods": {"on_each_member's_sign": {"agree": 4, "disagree": 0, "too_close_to_tell": 1}, "on_each_pair's_order": {"agree": 9, "disagree": 0, "too_close_to_tell": 1}}, "rev-vdW-DF2 against r²SCAN+rVV10": {"on_each_member's_sign": {"agree": 5, "disagree": 0}, "on_each_pair's_order": {"agree": 9, "disagree": 0, "too_close_to_tell": 1}, "mean_difference": 0.174, "mean_absolute_difference_as_percent_of_the_mean_size": 29.3, "mean_absolute_difference_in_changes_between_members_as_percent_of_their_mean_size": 12.9}, "optB88-vdW against r²SCAN+rVV10": {"on_each_member's_sign": {"agree": 5, "disagree": 0}, "on_each_pair's_order": {"agree": 9, "disagree": 0, "too_close_to_tell": 1}, "mean_difference": -0.08, "mean_absolute_difference_as_percent_of_the_mean_size": 14.1, "mean_absolute_difference_in_changes_between_members_as_percent_of_their_mean_size": 14.8}, "HSE06-D3(BJ) against r²SCAN+rVV10": {"on_each_member's_sign": {"agree": 4, "disagree": 0, "too_close_to_tell": 1}, "on_each_pair's_order": {"agree": 9, "disagree": 0, "too_close_to_tell": 1}, "mean_difference": -0.244, "mean_absolute_difference_as_percent_of_the_mean_size": 41.1, "mean_absolute_difference_in_changes_between_members_as_percent_of_their_mean_size": 12.3}, "ωB97M-V against r²SCAN+rVV10": {"on_each_member's_sign": {"agree": 3, "disagree": 0}, "on_each_pair's_order": {"agree": 2, "disagree": 0, "too_close_to_tell": 1}, "mean_difference": -0.02, "mean_absolute_difference_as_percent_of_the_mean_size": 8.1, "mean_absolute_difference_in_changes_between_members_as_percent_of_their_mean_size": 13.2}}}]}